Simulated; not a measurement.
{"property": "how strain changes a point defect's energies", "host": "β-Si3N4", "formula": "Si3N4", "defect": "As on a site of Si", "symbol": "As_Si", "method": "Plane-wave PAW DFT, in a supercell of 168 sites with one k-point away from Γ, Gaussian smearing of 0.01 eV and no symmetry, at 0 K and without vibrations, dispersion or spin–orbit coupling. Each charge starts from its own lowest site, structure and spin, which a search of many sites, rebonded shapes and random moves had found in r²SCAN and HSE06, without strain. HSE06 relaxed the atoms to 0.005 eV/Å without strain, and to 0.01 at each strain of the series. DD-r²SCAN and r²SCAN each moved the atoms again, without strain. Each method has its own lattice and elastic constants, and its cutoff's middle is 510 eV in HSE06, 570 eV in DD-r²SCAN and 570 eV in r²SCAN. DD-r²SCAN is a dielectric-dependent global hybrid on r²SCAN, whose 24.8% of exact exchange is the inverse of r²SCAN's optical permittivity. Each relaxed cell was searched for lower electronic states. A strained one starts from the unstrained structure and magnetic order, so another form may come lower under strain. Dipoles come from the stress less the perfect supercell's, averaged over the defect's own symmetry. Charged formation energies have Kumagai and Oba's correction, with r²SCAN's static permittivity and its slope in the strain. Their dipoles take the band edge's own slope, in place of the program's estimated offset.", "known_error": "Against measurements, and as a share of their mean size, HSE06 missed the volumes of 12 dopants in Si, Ge, GaAs and diamond by 20% on average, the pressure shifts of 16 levels in Si, Ge, GaAs and InP by 19%, and the traceless dipoles of 6 defects in Si and diamond by 26%, with every clear sign right. Most of those levels' shifts are largely the band's own. No other host was checked, and so no oxide or nitride.", "definitions": "Strain and stress are positive in tension. The conventional cell's a lies along x and its b in the plane of x and y, and tensors are listed as xx, yy, zz, yz, xz and xy. The elastic dipole is minus the formation energy's slope in the strain, with the atoms' chemical potentials fixed. The relaxation volume is that energy's slope in the pressure, where 1 Å³ is 6.24 meV/GPa. It's the crystal's change of volume at a fixed number of sites. An atom's listed neighbours are only its nearest, and may leave out bonds that are over about a tenth longer. A charged defect's values depend on where its electrons go, and have the Fermi level tied to the valence band's top unless they name the conduction band. Where a strain splits either edge, dipoles and slopes take its mean, while the series takes the highest valence state and the lowest conduction one. Under biaxial strain the crystal is a film on the named plane with a free face, and under uniaxial stress a bar along the named direction with free sides, both by linear elasticity. Slopes are for the printed orientation under each equivalent plane or direction. The series takes at each sign the one that lowers the energy most, as if the defect could turn. Each charge is oriented and turned by itself, so the difference of two charges' printed slopes needn't be a level's. The values hold only for the printed form and its copies under the host's symmetry. Any form on an unlike site or along an unlike bond wasn't strained, though it can lie close in energy and have slopes of the other sign.", "notes": ["By the search it can also take the charge -5, at which it wasn't strained."], "host_crystal": {"space_group": "P6_3/m", "a_b_c_Å": {"HSE06": [7.598, 7.598, 2.903], "DD-r²SCAN": [7.566, 7.566, 2.892], "r²SCAN": [7.605, 7.605, 2.906]}, "volume_per_atom_Å3": {"HSE06": 10.36, "DD-r²SCAN": 10.24, "r²SCAN": 10.4}, "bulk_modulus_GPa": {"HSE06": 257, "DD-r²SCAN": 269, "r²SCAN": 254}, "elastic_constants_in_HSE06_GPa": {"C11": 439, "C12": 199, "C13": 116, "C33": 571, "C44": 109, "C66": 120}, "band_gap_eV": {"HSE06": 5.78, "DD-r²SCAN": 7.01, "r²SCAN": 4.99}, "gap_under_pressure_meV_per_GPa": {"HSE06": 13.8, "DD-r²SCAN": 14.1, "r²SCAN": 14.4}, "dipole_to_add_per_unit_charge_for_the_conduction_band_in_HSE06_eV": [-4.3, -4.3, 21.1, 0.0, 0.0, 0.0]}, "states": [{"charge": 1, "net_spin_μB": 0, "structure_in_HSE06": {"point_group_within_0.1_Å": "m", "in_words": "One As has 4 N at 1.77 Å, and lies on a site of Si, which in the perfect crystal has 4 neighbours at a mean 1.73 Å.", "nearest_atoms_Å": ["As 0.00 0.00 0.00", "N -0.05 0.97 -1.49", "N 1.40 -1.07 0.00", "N -1.43 -1.05 0.00", "N -0.05 0.97 1.49"]}, "Bader_charges_and_volumes_in_HSE06": "As +2.52 e and 8.0 Å³; the perfect host's N -2.39 e and 15.7 Å³; the perfect host's Si +3.19 e and 3.2 Å³", "elastic_dipole_eV": {"HSE06": [4.6, 4.0, 3.0, 0.0, 0.0, 0.3], "DD-r²SCAN": [4.6, 4.0, 2.9, 0.0, 0.0, 0.3], "r²SCAN": [4.7, 4.3, 3.3, 0.0, 0.0, 0.3]}, "relaxation_volume_Å3": {"HSE06": 2.4, "DD-r²SCAN": 2.3, "r²SCAN": 2.6}, "relaxation_volume_with_the_Fermi_level_at_the_conduction_band_Å3": {"HSE06": 4.6, "DD-r²SCAN": 4.6, "r²SCAN": 4.9}, "slopes_of_the_formation_energy": {"meV_per_%_of_biaxial_strain": {"(0 0 1)": {"HSE06": -73, "DD-r²SCAN": -74, "r²SCAN": -76}}, "meV_per_%_of_strain_under_uniaxial_stress": {"[1 0 0]": {"HSE06": -25, "DD-r²SCAN": -26, "r²SCAN": -25}, "[1 1 0]": {"HSE06": -23, "DD-r²SCAN": -23, "r²SCAN": -24}, "[0 1 0]": {"HSE06": -15, "DD-r²SCAN": -16, "r²SCAN": -17}}}}, {"charge": -1, "net_spin_μB": 0, "structure_in_HSE06": {"point_group_within_0.1_Å": "m", "in_words": "One As lies between the sites, with 3 N at 1.85 to 1.89 Å. A site of Si, which in the perfect crystal has 4 neighbours at a mean 1.73 Å, is empty, with 4 N at 1.81 to 1.85 Å from its middle.", "nearest_atoms_Å": ["As -0.64 -0.41 0.00", "N 2.31 1.12 0.00", "N -0.37 0.76 -1.47", "N -0.37 0.76 1.47", "N 0.91 -1.42 0.00"]}, "Bader_charges_and_volumes_in_HSE06": "As +1.54 e and 14.6 Å³", "elastic_dipole_eV": {"HSE06": [11.8, 11.5, 0.3, 0.0, 0.0, -6.7], "DD-r²SCAN": [12.1, 11.9, -0.1, 0.0, 0.0, -7.1], "r²SCAN": [12.2, 11.7, 0.4, 0.0, 0.0, -6.9]}, "relaxation_volume_Å3": {"HSE06": 5.1, "DD-r²SCAN": 4.9, "r²SCAN": 5.3}, "relaxation_volume_with_the_Fermi_level_at_the_conduction_band_Å3": {"HSE06": 2.9, "DD-r²SCAN": 2.7, "r²SCAN": 3.0}, "slopes_of_the_formation_energy": {"meV_per_%_of_biaxial_strain": {"(0 0 1)": {"HSE06": -231, "DD-r²SCAN": -240, "r²SCAN": -237}}, "meV_per_%_of_strain_under_uniaxial_stress": {"[1 0 0]": {"HSE06": -69, "DD-r²SCAN": -71, "r²SCAN": -72}, "[1 1 0]": {"HSE06": 16, "DD-r²SCAN": 19, "r²SCAN": 18}, "[0 1 0]": {"HSE06": -148, "DD-r²SCAN": -156, "r²SCAN": -152}}}}, {"charge": -3, "net_spin_μB": 0, "structure_in_HSE06": {"point_group_within_0.1_Å": "1", "in_words": "One As lies between the sites, with 2 N at 1.92 to 1.94 Å and 1 Si at 2.40 Å. A site of Si, which in the perfect crystal has 4 neighbours at a mean 1.73 Å, is empty, with 4 N at 1.84 to 1.98 Å from its middle. The host's other largest moves are N by 0.33 Å.", "nearest_atoms_Å": ["As -0.86 0.33 -0.23", "N 0.72 0.72 -1.28", "N 2.34 -1.45 0.21", "N -0.58 -1.51 0.25", "N 1.07 0.78 1.86", "Si -1.38 -1.79 -1.23"]}, "Bader_charges_and_volumes_in_HSE06": "As +0.43 e and 19.7 Å³", "elastic_dipole_eV": {"HSE06": [13.1, 16.6, 15.2, -0.2, 2.2, 4.6], "DD-r²SCAN": [13.7, 17.6, 15.4, -0.1, 2.3, 5.1], "r²SCAN": [13.7, 17.1, 15.3, -0.1, 2.0, 4.8]}, "relaxation_volume_Å3": {"HSE06": 9.3, "DD-r²SCAN": 9.3, "r²SCAN": 9.7}, "relaxation_volume_with_the_Fermi_level_at_the_conduction_band_Å3": {"HSE06": 2.7, "DD-r²SCAN": 2.5, "r²SCAN": 2.8}, "slopes_of_the_formation_energy": {"meV_per_%_of_biaxial_strain": {"(0 0 1)": {"HSE06": -235, "DD-r²SCAN": -251, "r²SCAN": -248}}, "meV_per_%_of_strain_under_uniaxial_stress": {"[1 0 0]": {"HSE06": -43, "DD-r²SCAN": -45, "r²SCAN": -47}, "[1 1 0]": {"HSE06": -137, "DD-r²SCAN": -149, "r²SCAN": -143}, "[0 1 0]": {"HSE06": -23, "DD-r²SCAN": -23, "r²SCAN": -24}}}}], "levels": [{"transition": "(+1/-1)", "above_the_valence_band_eV": {"HSE06": 3.13, "DD-r²SCAN": 3.74, "r²SCAN": 2.41}, "growth_of_its_distance_from_the_valence_band_meV_per_GPa": {"HSE06": 8, "DD-r²SCAN": 8, "r²SCAN": 8}, "growth_of_its_distance_from_the_conduction_band_meV_per_GPa": {"HSE06": 6, "DD-r²SCAN": 6, "r²SCAN": 6}}, {"transition": "(-1/-3)", "above_the_valence_band_eV": {"HSE06": 4.92, "DD-r²SCAN": 5.53, "r²SCAN": 4.24}, "growth_of_its_distance_from_the_valence_band_meV_per_GPa": {"HSE06": 13, "DD-r²SCAN": 14, "r²SCAN": 14}, "growth_of_its_distance_from_the_conduction_band_meV_per_GPa": {"HSE06": 1, "DD-r²SCAN": 0, "r²SCAN": 1}}], "agreement_of_the_methods": "Each of the defect's volumes and slopes has 3 methods. Of the 21 that aren't close to zero, they agree on every sign, and their range is a median 7% of the largest size. They agree on the order of the charges' volumes.", "series_in_HSE06": {"hydrostatic_pressure": {"volume_change_%": [-1.5, 0.0, 1.5], "pressure_GPa": [3.96, 0.0, -3.74], "band_gap_eV": [5.837, 5.784, 5.731], "charge_+1": {"change_in_formation_energy_meV": [59, 0, -58], "the_same_at_the_conduction_band_meV": [112, 0, -111], "mean_distance_from_As_to_its_4_nearest_N_Å": [1.763, 1.771, 1.779]}, "charge_-1": {"change_in_formation_energy_meV": [116, 0, -128], "mean_distance_from_As_to_its_3_nearest_N_Å": [1.872, 1.88, 1.888]}, "charge_-3": {"change_in_formation_energy_meV": [210, 0, -232], "mean_distance_from_As_to_its_2_nearest_N_Å": [1.929, 1.933, 1.937]}, "(+1/-1)_above_the_valence_band_eV": [3.163, 3.134, 3.099], "(-1/-3)_above_the_valence_band_eV": [4.965, 4.918, 4.866]}, "biaxial_strain_on_(0 0 1)": {"strain_%": [-2.0, -1.0, 0.0, 1.0, 2.0], "stress_GPa": [-12.24, -6.02, 0.0, 5.8, 11.34], "volume_change_per_unit_strain": 1.59, "band_gap_eV": [5.433, 5.61, 5.784, 5.918, 5.763], "rise_of_the_valence_top_beyond_its_mean_slope_meV": [2, 1, 0, 1, 4], "charge_+1": {"change_in_formation_energy_meV": [152, 75, 0, -73, -142], "the_same_at_the_conduction_band_meV": [-199, -99, 0, 61, -162], "mean_distance_from_As_to_its_4_nearest_N_Å": [1.755, 1.763, 1.771, 1.779, 1.787]}, "charge_-1": {"change_in_formation_energy_meV": [412, 219, 0, -244, -514], "mean_distance_from_As_to_its_3_nearest_N_Å": [1.868, 1.874, 1.88, 1.886, 1.892]}, "charge_-3": {"change_in_formation_energy_meV": [385, 212, 0, -250, -543], "mean_distance_from_As_to_its_2_nearest_N_Å": [1.915, 1.924, 1.933, 1.942, 1.952]}, "(+1/-1)_above_the_valence_band_eV": [3.265, 3.206, 3.134, 3.049, 2.948], "(-1/-3)_above_the_valence_band_eV": [4.904, 4.915, 4.918, 4.915, 4.903]}, "uniaxial_stress_along_[1 0 0]_unless_another_is_named": {"strain_%": [-1.0, 0.0, 1.0], "stress_GPa": [-3.38, 0.0, 3.43], "volume_change_per_unit_strain": 0.46, "band_gap_eV": [5.732, 5.784, 5.831], "charge_+1": {"direction": ["[0 1 0]", null, "[1 0 0]"], "change_in_formation_energy_meV": [17, 0, -23], "the_same_at_the_conduction_band_meV": [-35, 0, 24], "mean_distance_from_As_to_its_4_nearest_N_Å": [1.769, 1.771, 1.773]}, "charge_-1": {"direction": ["[1 1 0]", null, "[0 1 0]"], "change_in_formation_energy_meV": [-21, 0, -142], "mean_distance_from_As_to_its_3_nearest_N_Å": [1.881, 1.88, 1.885]}, "charge_-3": {"direction": ["[0 1 0]", null, "[1 1 0]"], "change_in_formation_energy_meV": [10, 0, -138], "mean_distance_from_As_to_its_2_nearest_N_Å": [1.93, 1.933, 1.939]}, "(+1/-1)_above_the_valence_band_eV": [3.115, 3.134, 3.075], "(-1/-3)_above_the_valence_band_eV": [4.934, 4.918, 4.92]}}, "run_times": ["HSE06 relaxation and search for lower states of the perfect supercell, in the DFT code (168 atoms): 25 s on one H200.", "HSE06 relaxation and search for lower states, in the DFT code, 3 runs (168 atoms): 32 to 48 s each on one H200.", "HSE06 relaxations and searches for lower states under strain of the perfect supercell, in the DFT code, 4 runs (168 atoms): 36 to 72 s each on one H200.", "HSE06 relaxations and searches for lower states under strain, in the DFT code, 3 runs (168 atoms): 151 to 190 s each on one H200.", "HSE06 relaxations and searches for lower states under strain of the perfect supercell, in the DFT code (168 atoms): 38 s on one H100.", "DD-r²SCAN relaxation and search for lower states of the perfect supercell, in the DFT code (168 atoms): 33 s on one H100.", "DD-r²SCAN relaxation and search for lower states, in the DFT code, 3 runs (168 atoms): 33 to 51 s each on one H200.", "r²SCAN relaxation and search for lower states of the perfect supercell, in the DFT code (168 atoms): 95 s on 8 vCPUs (AMD EPYC).", "r²SCAN relaxation and search for lower states, in the DFT code, 3 runs (168 atoms): 114 to 157 s each on 8 vCPUs (AMD EPYC)."]}